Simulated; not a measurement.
{"formula": "AcSeS", "space_group": "P2_1/c", "property": "effective masses", "method": {"name": "r²SCAN+rVV10 without spin–orbit coupling or phonons, as the bare bands' conductivity masses, averaged over each edge's carriers at 300 K", "program": "The DFT code and BoltzTraP2 26.3.1"}, "notes": ["A carrier's mass is the harmonic mean over directions.", "The distance to the next band is the least at one k-point, among the states within 0.1 eV of the edge.", "Spin–orbit coupling splits a degenerate valence top, and can make the holes' density-of-states mass lighter.", "Coordinates of k are in the reciprocal axes of the conventional cell."], "caution": "Some of these results are doubtful; see the notes after them.", "structure": {"cell": {"a": 8.655, "b": 4.292, "c": 8.569, "beta": 89.97}, "sites": [["Ac", "4e", 0.215, 0.218, 0.3719], ["Se", "4e", 0.4983, 0.6738, 0.3845], ["S", "4e", 0.1341, 0.7409, 0.1254]], "relaxed_in": "r²SCAN+rVV10", "starting_structure": "a guess, made by putting other elements into another crystal's structure, and relaxing or resizing it with learned potentials"}, "values": {"electron_mass_mₑ": 0.38, "electron_masses_by_direction_mₑ": {"along b": 0.34, "at 2° from c": 0.35, "at 2° from the normal to the bc plane": 0.51}, "electron_density_of_states_mass_mₑ": 0.39, "effective_density_of_conduction_states_at_300_K_per_cm3": 6.2e+18, "conduction_bottom_at": "Γ", "distance_to_the_next_conduction_band_eV": 0.91, "hole_mass_mₑ": 0.24, "hole_masses_by_direction_mₑ": {"along c": 0.12, "along b": 0.24, "along a": 12}, "hole_density_of_states_mass_mₑ": 1.6, "effective_density_of_valence_states_at_300_K_per_cm3": 5.3e+19, "valence_top_at": "zone-boundary point k = (0.5, 0.5, 0.5)", "distance_to_the_next_valence_band_eV": 0.0}, "ground_state": {"method": "r²SCAN+rVV10", "program": "dft", "energy_above_hull_meV_per_atom": 0, "magnetic_order": "none"}, "notes_on_the_results": {"notes": ["Two bands meet at the valence top, to within 5 meV.", "The gap of these bands, 0.42 eV, is well under HSE06's with spin–orbit coupling, 0.74, so a light band's mass is probably too light.", "The remaining notes are on the crystal's structure and ground state.", "In r²SCAN+rVV10, a gap as narrow as this crystal's is often half the real one, or less."], "on_the_method": {"known_error": "These bands' gap is far from HSE06's, which our tests don't cover, and a light band's mass can then be off by a factor of two or more."}}, "run_times": {"this_property": ["r²SCAN+rVV10 single point with band energies, 6 runs (12 atoms, 72 k-points): from 27 s (bands at 54 k-points) to 63 s (bands at 270 k-points) on 16 vCPUs, summing to 4.7 min.", "r²SCAN+rVV10 single point with band energies (12 atoms, 72 k-points, bands at 1 k-point): 59 s on 4 vCPUs (Intel Xeon).", "BoltzTraP2, band interpolation and Boltzmann transport (12 atoms, 3 bands, 819 irreducible k-points): 24 s on 4 vCPUs (AMD EPYC).", "Together these used 81 vCPU-minutes."]}}